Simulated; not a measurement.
{"series": "Adsorption of the compounds MF6 on a free monolayer of WSe₂", "what_changes": "the central atom M", "about": "These values are gathered from the members' own records, and the series may have further members that aren't given here. A pair of members is compared in the methods that have both. The methods disagree on it if two put it in opposite orders, each by more than any stated margin, and it's otherwise too close to tell if one is within that margin. Signs are counted likewise. A percentage is null where the mean size is within the margin. Agreement between methods doesn't show that they're right.", "quantities": [{"quantity": "adsorption energy, in eV", "methods_and_checks": ["Plane-wave PAW DFT, with one adsorbate in a periodic slab's cell. A learned potential proposed the poses, r²SCAN+rVV10 relaxed the best, and the other functionals took its lowest structure, which they relaxed again on metals and left as it was elsewhere, so another form may be lower in them. Each value is for the lowest structure found in which the adsorbate stays whole, counted from the clean slab and the free adsorbate, and is negative for binding. A member that reacted in every start, or in effect in its lowest structure, is missing. Reactions weren't searched for and no barrier was calculated, so a member with no remark on a lower product may be only metastable too. Members can also differ in their cell, as each one's coverage shows, and unlike surfaces in their slab's thickness and in how fully they're ended."], "members": [{"member": "SF6", "note": "0.7 per nm²; no bond to the surface; its class is unchecked against measurements", "r²SCAN+rVV10": -0.22, "rev-vdW-DF2": -0.18, "RPBE-D3": -0.22, "HSE06-D3": -0.28, "ωB97M-V": -0.24}, {"member": "MoF6", "note": "0.7 per nm²; no bond to the surface; its class is unchecked against measurements; its own record has a doubt", "r²SCAN+rVV10": -0.41, "rev-vdW-DF2": -0.38, "RPBE-D3": -0.51, "HSE06-D3": -0.49}, {"member": "WF6", "note": "0.7 per nm²; no bond to the surface; its class is unchecked against measurements; its own record has a doubt", "r²SCAN+rVV10": -0.3, "rev-vdW-DF2": -0.23, "RPBE-D3": -0.37, "HSE06-D3": -0.47}], "agreement": {"margin": 0.05, "all methods": {"on_each_member's_sign": {"agree": 3, "disagree": 0}, "on_each_pair's_order": {"agree": 1, "disagree": 0, "too_close_to_tell": 2}}, "rev-vdW-DF2 against r²SCAN+rVV10": {"on_each_member's_sign": {"agree": 3, "disagree": 0}, "on_each_pair's_order": {"agree": 2, "disagree": 0, "too_close_to_tell": 1}, "mean_difference": 0.0467, "mean_absolute_difference_as_percent_of_the_mean_size": 15.1, "mean_absolute_difference_in_changes_between_members_as_percent_of_their_mean_size": 21.1}, "RPBE-D3 against r²SCAN+rVV10": {"on_each_member's_sign": {"agree": 3, "disagree": 0}, "on_each_pair's_order": {"agree": 3, "disagree": 0}, "mean_difference": -0.0567, "mean_absolute_difference_as_percent_of_the_mean_size": 18.3, "mean_absolute_difference_in_changes_between_members_as_percent_of_their_mean_size": 52.6}, "HSE06-D3 against r²SCAN+rVV10": {"on_each_member's_sign": {"agree": 3, "disagree": 0}, "on_each_pair's_order": {"agree": 2, "disagree": 0, "too_close_to_tell": 1}, "mean_difference": -0.103, "mean_absolute_difference_as_percent_of_the_mean_size": 33.3, "mean_absolute_difference_in_changes_between_members_as_percent_of_their_mean_size": 57.9}}}]}